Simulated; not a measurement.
{"formula": "FrTa(AsO4)2", "space_group": "C2/m", "property": "effective masses", "method": {"name": "r²SCAN without spin–orbit coupling or phonons, as the bare bands' conductivity masses, averaged over each edge's carriers at 300 K", "program": "The DFT code and BoltzTraP2 26.3.1"}, "notes": ["A carrier's mass is the harmonic mean over directions.", "The distance to the next band is the least at one k-point, among the states within 0.1 eV of the edge.", "Spin–orbit coupling on its heavy atoms can change the masses markedly.", "Values are capped at 50 mₑ. A heavier mass is only rough, and the interpolation's noise can make it far too light.", "Coordinates of k are in the reciprocal axes of the conventional cell.", "The remaining notes are on the crystal's structure and ground state.", "Nearly all the compounds of Fr from which the hull is built are copies of like elements' compounds, so a missing competing phase is likelier than usual.", "In a wide-gap oxide of Ti, V, Nb, Ta, Mo or W, the gap in r²SCAN is typically 0 to 15% below the measured edge of absorption, by our tests."], "caution": "Some of these results are doubtful; see the notes after them.", "values": {"electron_mass_mₑ": 1.1, "electron_masses_by_direction_mₑ": {"along b": 0.63, "along a": 0.92, "normal to the ab plane": "over 50"}, "electron_density_of_states_mass_mₑ": 2.2, "effective_density_of_conduction_states_at_300_K_per_cm3": 8.1e+19, "conduction_bottom_at": "zone-boundary point k = (1, 0, −0.5)", "distance_to_the_next_conduction_band_eV": 0.68, "hole_mass_mₑ": 5.5, "hole_masses_by_direction_mₑ": {"along b": 3.2, "at 12° from the normal to the ab plane": 7.3, "at 12° from a": 11}, "hole_density_of_states_mass_mₑ": 6.1, "effective_density_of_valence_states_at_300_K_per_cm3": 3.8e+20, "valence_top_at": "zone-boundary point k = (1, 0, −0.5)", "distance_to_the_next_valence_band_eV": 0.0}, "structure": {"cell": {"a": 8.839, "b": 5.47, "c": 9.18, "beta": 94.47}, "sites": [["Fr", "2a", 0, 0, 0], ["Ta", "2c", 0, 0, 0.5], ["As", "4i", 0.3643, 0, 0.6882], ["O", "4i", 0.217, 0, 0.5569], ["O", "4i", 0.3188, 0, 0.8564], ["O", "8j", 0.0281, 0.2529, 0.3505]], "relaxed_in": "r²SCAN", "starting_structure": "a guess, made by putting other elements into another crystal's structure, with its cell estimated from like compounds, by learned potentials and a fit to DFT's volumes"}, "ground_state": {"method": "r²SCAN", "program": "dft", "energy_above_hull_meV_per_atom": 0, "magnetic_order": "none"}, "notes_on_the_results": {"notes": ["Electrons, whose edge lies at the zone-boundary point k = (1, 0, −0.5): 0.63 mₑ along b, 0.92 along a and 610 normal to the ab plane, with a harmonic mean of 1.12. Their density-of-states mass, with all bands and valleys, is 2.19 mₑ. At the edge's own wavevector, the next band lies 0.78 eV higher. Among the states within 0.1 eV of the edge, that vertical distance falls to about 0.68 eV."], "on_the_method": {"known_error": "We have no test on bands as narrow as its holes', whose masses depend strongly on the functional, and whose real carriers often hop as small polarons, while in our tests the electrons' masses of 12 semiconductors were 8% off HSE06's."}}, "run_times": {"this_property": ["r²SCAN single point with band energies, 5 runs (12 atoms, 50 k-points): from 11 s (bands at 78 k-points) to 33 s (bands at 320 k-points) on 16 vCPUs (Intel Xeon), summing to 1.9 min.", "BoltzTraP2, band interpolation and Boltzmann transport (12 atoms, 5 bands, 592 irreducible k-points): 6 s on 4 vCPUs (Intel Xeon).", "Together these used 30 vCPU-minutes."]}}